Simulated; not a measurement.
{"film": "amorphous In–Zn oxide (In:Zn = 2:1)", "defect": "one added O", "series": "Added O atoms in amorphous In–Zn oxide (In:Zn = 2:1), from site to site", "method": "Plane-wave PAW DFT in our DFT code, at the one k-point (¼, ¼, ¼) and at the film's own fixed lattice. r²SCAN found the structures, with the middle of a smooth cutoff at 330 eV in the searches and then at 540 eV. HSE06, DD-PBE0 and HISS are single points at those structures, at 510 eV. DD-PBE0 has 1/ε∞ = 0.246 of exact exchange, by the film's calculated ε∞, and HISS is a double range-separated hybrid. An even number of electrons was relaxed without spin, and then tested for a lower magnetic state in r²SCAN, but in the hybrids only at a peroxide's saddles with a narrow gap. \"HSE06, relaxed\" is no single point, but has each structure converged again in HSE06. At each charge DFT relaxed starting structures about the site. Where a first round of those gave a form of the wanted sort, with an even number of electrons, a learned potential proposed more. The lowest form of that sort was taken, which needn't be the lowest in the cell. Where hops were searched, it then settled, step by step, into any lower minimum that it reaches with its charge kept, either over less than 0.2 eV or, if that minimum is no hop away, by a way no higher than its lowest hop. The film wasn't annealed about it. At −2 the added O is an oxide ion like the rest, and is taken to be the one that is left over when all O are matched to the perfect film's sites by the least movement. At 0 two O are bonded, as a peroxide. The first starts lay within about 3.5 Å of the chosen O, and were followed wherever they relaxed to. The charge −1, which has one hole within 4.2 Å of the added O, was searched from their forms. A single hole counts as trapped if two atoms have at least 0.45 of its spin in r²SCAN, by Hirshfeld's moments. r²SCAN tends to spread a hole, and to distort the film too little about it. It may find none where a hybrid would, and the hybrids' single points may bind one too weakly. That, or a missed form, would make the correlation energy U too low. So a hole was also relaxed in HSE06 directly, with the metals pushed back from one O near the defect, and the spin set there. It began from r²SCAN's lowest minimum, or from the form with no hole, and r²SCAN's starts may include its result. In \"HSE06, relaxed\", levels and comparisons between sites take the lower of the two forms, unless that hole went over 4.2 Å away. Where it's over 0.1 eV the lower, those comparisons leave out the other methods' values that involve this charge, as a film's means always do. They leave out those values in every method where HSE06's hole didn't stay at the defect, and r²SCAN's lies over 0.2 eV above one that spread or went elsewhere. A hop moves the defect by over 1.5 Å, or changes which anions are bonded to each other. It keeps its charge all the way, and in r²SCAN has a barrier back of at least 0.15 eV. Ways on which the charge leaves for a band weren't aimed at, and don't count. An oxide ion often moves by pushing on the next, so any O within 3 Å of it may make that move. But where the spare's own place moves no more than 1.5 Å, it's called a rearrangement, and isn't ranked among the ion's hops. A peroxide's paths were searched without spin, so a lower one on which its two holes part would be missed. A hop's barrier is r²SCAN's highest saddle over the start, with no zero-point energy or correction for images. Where it has several, those within 0.1 eV of that one were tested too, and some lower ones, as where its prefactor is large. So was every saddle at which a peroxide's bond is over 1.6 Å long, or shared with a third O, as the hybrids raise those. Its rate adds the waiting time over any of them that lengthens the wait by a quarter or more in some method. An untested one may still be the slowest. A rate is along that one way, and counts no time in any minimum but the start. A hop's end may fall further. A single hop may be undone, so these aren't the activation energies of diffusion. Climbing-image nudged elastic bands (NEBs) ran towards the likeliest neighbouring minima. A saddle was sought at each hump, and any that converged was relaxed down both sides, until saddles, or NEBs with no hump, joined the two ends, or a few rounds had run. The lowest hops found are given, with each sort of end in turn. Rates are from harmonic transition-state theory with quantum modes and no thermal expansion, times Skodje and Truhlar's tunnelling factor for a parabolic barrier. A prefactor is one saddle's rate divided by exp(−barrier/kT), so it includes the zero-point energy, which the barrier leaves out. Every method's rate has r²SCAN's prefactor, in which any other mode within 15 cm⁻¹ of zero counts as 15. The modes are the whole cell's, at the lower cutoff. Structures and charges are r²SCAN's. A way that was still unjoined after a few rounds of NEBs was dropped, unless those put it under every joined hop, in which case more were run. In, Ga and Zn count as bonded to O, F or N within 2.65, 2.35 and 2.5 Å, and to Cl within 0.35 more. Two anions are bonded within 2.1 Å, or 2.3 with Cl. A metal's count of O leaves out an added O₂. Its bond to O is broken or made if it passes that length by 0.15 Å on both sides.", "film's_making": "The film is modelled by 8 cubic, periodic and stoichiometric cells of 168 atoms, with no surface and no hydrogen of their own. A learned potential cooled each from a melt, at 30 K/ps from 1,900 to 700 K, at no pressure. Most compositions were cooled more slowly, but those like this one then tend to crystallise. r²SCAN relaxed the cells to zero pressure, though a cube keeps a shear stress of about 1 GPa, and aged them: it put a vacancy (neutral, and +2) or a proton at each O, or a hydride beside each metal atom, relaxed, undid that and relaxed again, and kept any form that was over 0.04 eV lower with no O–O or metal–metal bond. A wider search can still find lower ones. A sputtered or ALD film isn't made so, and its structure may differ.", "known_errors": "At 14 sites of seven such defects in two compositions, r²SCAN's search was repeated with about twice the starts and paths. Two, of F and Cl in an O's place, found lower starts and hadn't ended. Of the others' 14 lowest barriers, eight stayed within 0.05 eV, and six fell, by 3 to 23%, so a lower hop is often missed. Converged again in cells four times as large, in r²SCAN at the lower cutoff, 13 barriers moved by 0.06 eV (root mean square; 4% of their mean), and one of them by about 20%. Another, which moves 26 atoms, didn't converge there. At the same structures, 94 r²SCAN barriers, none of them O₂'s, differed in VASP by 0.05 eV (root mean square; 4% of their mean), and the oxide ion's by 9%. Against the RPA at the same structures, 131 barriers of F, Cl, N₂ and the oxide ion differed by 8% in r²SCAN, 4% in HSE06, 5% in DD-PBE0 and 14% in HISS (root mean squares, over their mean of 1.3 eV). But 31 of a peroxide were on average 5% under the RPA's in r²SCAN, and 28% over it in HSE06, 33% in DD-PBE0 and 55% in HISS. These defects' prefactors weren't tested, and nor was the harmonic approximation.", "lab_check": "We know of no measured barrier or rate that is surely this defect's, so these values are unchecked.", "cell": {"atoms": "In48 Zn24 O96", "side_Å": 13.03, "film's_density_g/cm³": 6.48}, "site": "cell 3, site 109, an O that was chosen at random, apart from its cell's others", "charges": [{"charge": "−2", "start": {"it_is": "an oxide ion", "its_anions": [{"atom": "O", "its_metals_(and_how_many_O_each_has)": "In at 2.02 Å (5 O), In at 2.05 Å (5 O), In at 2.17 Å (6 O)", "Bader_charge_e": -1.25}]}, "other_charges'_lowest_forms,_with_electrons_at_the_conduction_edge": {"0": {"away_Å": 2.5, "over_this_start,_with_that_move_but_no_barrier_eV": {"r²SCAN": 0.62, "HSE06": 0.93, "DD-PBE0": 1.51, "HISS": 1.9, "HSE06, relaxed": 1.01}}, "−1": {"away_Å": 0.4, "over_this_start,_with_that_move_but_no_barrier_eV": {"HSE06, relaxed": 1.25}}}, "search": "22 relaxations at neighbouring places, 30 NEBs and 27 saddles, some of which may be the same", "hops": [{"hop": "the spare oxide ion moves on", "the_spare's_place_moves,_whichever_O_takes_it,_by_Å": 6.05, "saddles_on_the_way": 1, "film's_change": {"furthest_move": "O by 1.69 Å", "move_over_0.5_Å": "5 O and 1 Zn", "bonds_broken": "2 In–O and 1 Zn–O", "bonds_made": "2 In–O and 2 Zn–O"}, "saddle": {"its_unstable_mode_moves_most": "O", "moving_O's_metals": "Zn at 2.05 Å (4 O), In at 2.09 Å (6 O), In at 2.63 Å (6 O)", "atoms_within_3.5_Å_of_the_moving_O_xyz": "O 0.00 0.00 0.00; Zn -1.37 -0.53 1.43; In 0.17 -1.93 -0.78; In 2.35 0.02 1.19; In -0.46 0.76 -2.60; O -0.26 -2.50 1.32; O -0.32 2.75 1.00; O -1.56 -0.98 -2.36; Zn -1.81 2.44 -0.06; O 2.54 -1.83 0.09; O 1.41 -0.06 -2.87; O 1.27 -0.24 2.96; O 3.20 1.27 -0.25; O -1.86 2.14 -1.96; In 0.14 1.83 2.93; O -1.59 0.65 3.02; O -3.12 -1.24 0.96", "imaginary_wavenumber_cm⁻¹": 56}, "end": {"it_is": "an oxide ion", "its_anions": [{"atom": "O", "its_metals_(and_how_many_O_each_has)": "Zn at 1.94 Å (4 O), Zn at 2.05 Å (4 O), In at 2.16 Å (5 O), In at 2.26 Å (5 O)", "Bader_charge_e": -1.26}]}, "end_over_the_start_eV": {"r²SCAN": 0.71, "HSE06": 0.86, "DD-PBE0": 0.85, "HISS": 1.01}, "barrier_eV": {"r²SCAN": 0.89, "HSE06": 1.06, "DD-PBE0": 1.05, "HISS": 1.25}, "barrier's_range_across_methods": {"eV": 0.36, "percent_of_their_mean": 34}, "zero-point_change_eV": -0.05, "rates": {"100 °C": {"prefactor_THz": 200.0, "log10_of_the_rate_per_second": {"r²SCAN": 2.3, "HSE06": 0.0, "DD-PBE0": 0.1, "HISS": -2.6}, "range_in_decades": 4.9}, "250 °C": {"prefactor_THz": 170.0, "log10_of_the_rate_per_second": {"r²SCAN": 5.7, "HSE06": 4.1, "DD-PBE0": 4.1, "HISS": 2.2}, "range_in_decades": 3.5}, "400 °C": {"prefactor_THz": 160.0, "log10_of_the_rate_per_second": {"r²SCAN": 7.6, "HSE06": 6.3, "DD-PBE0": 6.4, "HISS": 4.9}, "range_in_decades": 2.7}}, "notes": ["At the saddle, a run in relaxed HSE06 failed.", "At the end, relaxing in HSE06 led to another structure, with a move of 1.6 Å, so that has no value."]}, {"hop": "the spare oxide ion moves on", "the_spare's_place_moves,_whichever_O_takes_it,_by_Å": 5.22, "saddles_on_the_way": 2, "film's_change": {"furthest_move": "O by 2.55 Å", "move_over_0.5_Å": "7 O, 1 In and 1 Zn", "bonds_broken": "5 In–O and 3 Zn–O", "bonds_made": "7 In–O and 3 Zn–O"}, "saddle": {"its_unstable_mode_moves_most": "O", "moving_O's_metals": "Zn at 1.87 Å (4 O), In at 2.02 Å (4 O)", "atoms_within_3.5_Å_of_the_moving_O_xyz": "O 0.00 0.00 0.00; Zn -1.57 0.59 0.82; In 0.16 -1.05 -1.72; Zn 2.42 -0.52 1.17; In 0.05 2.25 -1.74; O 0.77 -2.69 -0.57; O 1.18 0.53 -2.62; O -0.82 1.65 2.32; In 0.10 -2.67 1.51; O -2.87 -0.86 1.16; O -2.08 1.47 -1.99; O 3.19 -1.08 -0.59; O 2.44 1.20 2.07; O 2.48 2.23 -0.79; Zn 2.93 0.58 -1.72; O 1.72 -1.79 2.46", "imaginary_wavenumber_cm⁻¹": 133}, "end": {"it_is": "an oxide ion", "its_anions": [{"atom": "O", "its_metals_(and_how_many_O_each_has)": "Zn at 1.94 Å (4 O), Zn at 2.00 Å (5 O), In at 2.12 Å (6 O), In at 2.25 Å (5 O)", "Bader_charge_e": -1.3}]}, "end_over_the_start_eV": {"r²SCAN": -0.42, "HSE06": -0.25, "DD-PBE0": -0.25, "HISS": -0.04, "HSE06, relaxed": -0.23}, "barrier_eV": {"r²SCAN": 1.14, "HSE06": 1.4, "DD-PBE0": 1.4, "HISS": 1.71, "HSE06, relaxed": 1.4}, "barrier's_range_across_methods": {"eV": 0.56, "percent_of_their_mean": 40}, "zero-point_change_eV": -0.08, "rates": {"100 °C": {"prefactor_THz": 570.0, "log10_of_the_rate_per_second": {"r²SCAN": -0.7, "HSE06": -4.2, "DD-PBE0": -4.1, "HISS": -8.3, "HSE06, relaxed": -4.2}, "range_in_decades": 7.6}, "250 °C": {"prefactor_THz": 440.0, "log10_of_the_rate_per_second": {"r²SCAN": 3.6, "HSE06": 1.1, "DD-PBE0": 1.2, "HISS": -1.8, "HSE06, relaxed": 1.1}, "range_in_decades": 5.4}, "400 °C": {"prefactor_THz": 400.0, "log10_of_the_rate_per_second": {"r²SCAN": 6.0, "HSE06": 4.1, "DD-PBE0": 4.2, "HISS": 1.8, "HSE06, relaxed": 4.1}, "range_in_decades": 4.2}}}], "barriers_of_the_other_hops_that_were_found,_in_r²SCAN_at_the_lower_cutoff_eV": [1.31, 1.92], "notes": ["r²SCAN's search also met a minimum 0.42 eV under the start, with the defect 5.2 Å away and 9 of the atoms moved by over 0.5 Å.", "In r²SCAN and HSE06, another charge's lowest form lies under the top of every hop that was found, so it may sooner change its charge. Doing so in place may take more."]}, {"charge": "0", "start": {"it_is": "a peroxide ion", "bonds": ["O–O at 1.475 Å"], "its_anions": [{"atom": "O", "its_metals_(and_how_many_O_each_has)": "Zn at 2.13 Å (4 O), In at 2.16 Å (5 O)", "Bader_charge_e": -0.69}, {"atom": "O", "its_metals_(and_how_many_O_each_has)": "In at 2.09 Å (5 O), In at 2.29 Å (6 O)", "Bader_charge_e": -0.69}]}, "other_charges'_lowest_forms,_with_electrons_at_the_conduction_edge": {"−1": {"away_Å": 2.3, "over_this_start,_with_that_move_but_no_barrier_eV": {"HSE06, relaxed": 0.24}}, "−2": {"away_Å": 2.5, "over_this_start,_with_that_move_but_no_barrier_eV": {"r²SCAN": -0.62, "HSE06": -0.93, "DD-PBE0": -1.51, "HISS": -1.9, "HSE06, relaxed": -1.01}}}, "search": "36 relaxations at neighbouring places, 22 NEBs and 27 saddles, some of which may be the same", "hops": [{"hop": "the O–O bond passes to another pair of O", "saddles_on_the_way": 1, "film's_change": {"furthest_move": "O by 2.30 Å", "move_over_0.5_Å": "1 O and 2 Zn", "bonds_broken": "3 Zn–O", "bonds_made": "2 In–O and 1 Zn–O"}, "saddle": {"its_unstable_mode_moves_most": "O", "bonds": ["O–O at 1.882 Å", "O–O at 2.062 Å"], "its_anions": [{"atom": "O", "its_metals_(and_how_many_O_each_has)": "In at 2.12 Å (5 O), In at 2.12 Å (6 O), In at 2.28 Å (6 O)", "Bader_charge_e": -1.0}, {"atom": "O", "its_metals_(and_how_many_O_each_has)": "In at 2.16 Å (6 O), In at 2.37 Å (6 O), In at 2.52 Å (6 O)", "Bader_charge_e": -0.7}, {"atom": "O", "its_metals_(and_how_many_O_each_has)": "In at 2.07 Å (6 O), In at 2.29 Å (6 O), In at 2.49 Å (6 O)", "Bader_charge_e": -1.06}], "moving_O's_metals": "In at 2.16 Å (6 O), In at 2.37 Å (6 O), In at 2.52 Å (6 O)", "atoms_within_3.5_Å_of_the_moving_O_xyz": "O 0.00 0.00 0.00; O -0.31 1.70 0.74; O 0.54 -1.74 -0.97; In 2.16 -0.09 -0.04; In -2.19 0.88 0.20; In -1.45 -2.00 -0.48; O 1.96 1.72 -1.12; In -0.04 2.62 -1.33; O -2.47 -1.11 1.14; O -2.49 -0.27 -1.59; O -0.21 -0.49 3.29; O 2.62 -1.68 1.21; O 2.78 1.34 1.49", "imaginary_wavenumber_cm⁻¹": 296}, "end": {"it_is": "a peroxide ion", "bonds": ["O–O at 1.505 Å"], "its_anions": [{"atom": "O", "its_metals_(and_how_many_O_each_has)": "In at 2.13 Å (5 O), In at 2.28 Å (6 O), In at 2.39 Å (6 O)", "Bader_charge_e": -0.76}, {"atom": "O", "its_metals_(and_how_many_O_each_has)": "In at 2.20 Å (6 O), In at 2.22 Å (6 O)", "Bader_charge_e": -0.7}]}, "end_over_the_start_eV": {"r²SCAN": 0.84, "HSE06": 1.02, "DD-PBE0": 1.02, "HISS": 1.12, "HSE06, relaxed": 1.01}, "barrier_eV": {"r²SCAN": 1.25, "HSE06": 1.8, "DD-PBE0": 1.81, "HISS": 2.22, "HSE06, relaxed": 1.79}, "barrier's_range_across_methods": {"eV": 0.97, "percent_of_their_mean": 55}, "zero-point_change_eV": -0.09, "rates": {"100 °C": {"prefactor_THz": 970.0, "log10_of_the_rate_per_second": {"r²SCAN": -1.9, "HSE06": -9.3, "DD-PBE0": -9.4, "HISS": -15.0, "HSE06, relaxed": -9.2}, "range_in_decades": 13.1}, "250 °C": {"prefactor_THz": 690.0, "log10_of_the_rate_per_second": {"r²SCAN": 2.8, "HSE06": -2.5, "DD-PBE0": -2.5, "HISS": -6.5, "HSE06, relaxed": -2.4}, "range_in_decades": 9.4}, "400 °C": {"prefactor_THz": 600.0, "log10_of_the_rate_per_second": {"r²SCAN": 5.4, "HSE06": 1.3, "DD-PBE0": 1.3, "HISS": -1.8, "HSE06, relaxed": 1.4}, "range_in_decades": 7.3}}}], "barriers_of_the_other_hops_that_were_found,_in_r²SCAN_at_the_lower_cutoff_eV": [1.3, 1.48, 1.5, 2.12, 2.12, 2.23], "notes": ["In r²SCAN, HSE06, DD-PBE0, HISS and relaxed HSE06, another charge's lowest form lies under the top of every hop that was found, so it may sooner change its charge in a film that has free electrons. Doing so in place may take more."]}], "note_on_the_runs": "A run of rough relaxations has up to four, with the time of all and the steps of the longest.", "run_times": ["rough r²SCAN relaxations of a search, in our DFT code, 15 runs (169 atoms): 404 to 1,908 s each on 4 vCPUs (AMD EPYC, Intel Xeon).", "rough r²SCAN bands, with their saddles and descents, in our DFT code, 52 runs (169 atoms): 183 to 7,217 s each on 4 vCPUs (AMD EPYC, Intel Xeon).", "r²SCAN saddle search and single point, in our DFT code, 3 runs (169 atoms): 329 to 663 s each on 8 vCPUs (AMD EPYC, Intel Xeon).", "single points in HSE06, DD-PBE0, HISS, with the search for lower states, in our DFT code, 6 runs (169 atoms): 38 to 71 s each on one H100.", "r²SCAN relaxation and single point, in our DFT code, 3 runs (169 atoms): 176 to 261 s each on 8 vCPUs (AMD EPYC, Intel Xeon).", "HSE06 relaxation and single point, in our DFT code, 3 runs (169 atoms): 23 to 32 s each on one H100.", "the whole cell's rough r²SCAN force constants, by finite differences, in our DFT code, 6 runs (169 atoms): 191 to 211 s each on one H100.", "HSE06 saddle search and single point, in our DFT code, 2 runs (169 atoms): 30 to 32 s each on one H100.", "single points in r²SCAN, HSE06, DD-PBE0, HISS, with the search for lower states, in our DFT code, 2 runs (169 atoms): 41 to 55 s each on one H100."]}